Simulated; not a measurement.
{"material": "amorphous Al₃₇Mg₃₀Ta₂₁Si₁₂ oxide", "family": "silicate, aluminate and oxynitride glasses", "design": {"Al": 37, "Mg": 30, "Sr": 0, "La": 0, "Y": 0, "Sc": 0, "Ta": 21, "Ti": 0, "nitrogen": 0}, "nominal_atomic_percent": {"Al": 14.12, "Mg": 11.45, "Ta": 8.02, "Si": 4.58, "O": 61.83}, "method": "One small cell of this glass, which a learned potential quenched from the melt. r²SCAN in the DFT code relaxed the atoms without spin, in a cell whose volume the potential had set, and HSE06 was run on the result. A gap lies between a cell's highest filled and lowest empty levels at Γ, so tail and defect states count. The formation energy is from the elements' crystals and O₂ and N₂ molecules, with no correction. The quench is many orders of magnitude faster than any real melt's, and the glass has no hydrogen or pores, so a deposited film may be denser or lighter. This composition may crystallise or unmix when it is really melted.", "check_against_measurements": "None of these values has been checked against measurements.", "atoms_in_the_cell": {"Al": 11, "Mg": 9, "O": 49, "Si": 3, "Ta": 7}, "shows_crystalline_order": false, "formation_energy_ev_per_atom": -3.007, "r2scan_gap_ev": 3.995, "hse06_gap_ev": 5.137, "relaxation": {"converged": true, "steps": 8, "energy_change_ev": -0.137, "largest_force_left_ev_per_angstrom": 0.045}, "structure_from_the_learned_potential": {"cubic_cell_side_angstrom": 9.962, "positions_angstrom": {"Al": [[4.144, 1.365, 6.768], [5.587, 8.575, 5.722], [5.948, 5.908, 7.712], [2.971, 9.424, 4.005], [0.763, 7.024, 7.149], [7.027, 1.345, 6.122], [9.315, 2.818, 1.021], [9.552, 9.846, 6.452], [5.574, 8.849, 8.496], [5.654, 0.698, 3.405], [4.969, 6.418, 0.629]], "Mg": [[8.642, 7.085, 4.943], [8.592, 0.058, 8.9], [3.01, 6.616, 4.745], [8.715, 4.297, 3.41], [1.528, 1.729, 8.77], [3.718, 1.308, 1.241], [5.402, 4.11, 5.601], [5.547, 3.683, 2.147], [7.558, 8.099, 1.979]], "O": [[5.6, 2.295, 6.489], [2.523, 4.803, 9.07], [4.628, 5.655, 4.274], [6.298, 0.138, 4.943], [1.145, 2.871, 4.439], [8.314, 1.49, 0.367], [6.638, 9.785, 9.549], [6.891, 0.102, 2.205], [6.79, 4.825, 3.395], [4.288, 4.832, 1.127], [1.802, 7.911, 8.243], [8.482, 4.364, 1.32], [4.789, 9.785, 7.27], [0.987, 8.612, 1.002], [5.625, 1.999, 0.949], [6.313, 5.861, 9.445], [8.388, 4.013, 8.698], [9.328, 2.332, 2.763], [7.873, 0.119, 7.056], [1.701, 0.772, 3.285], [5.858, 6.965, 2.12], [1.955, 5.988, 6.328], [5.099, 2.413, 3.647], [4.456, 5.118, 7.233], [0.492, 5.832, 0.591], [0.315, 0.441, 7.968], [6.679, 7.398, 4.561], [9.594, 0.599, 4.87], [4.536, 7.966, 9.636], [1.628, 5.329, 2.74], [8.187, 2.677, 5.919], [3.055, 2.401, 7.707], [2.828, 6.824, 0.997], [4.121, 0.098, 2.767], [2.966, 2.967, 2.127], [1.009, 3.03, 0.412], [9.813, 8.121, 6.135], [3.275, 0.927, 5.235], [3.37, 3.709, 5.371], [9.209, 5.207, 5.141], [9.442, 6.112, 7.947], [0.75, 3.713, 7.164], [9.149, 7.28, 2.985], [1.968, 7.945, 3.578], [6.998, 5.049, 6.615], [8.275, 7.467, 0.263], [6.038, 7.643, 7.256], [2.837, 0.354, 9.785], [4.014, 8.328, 4.995]], "Si": [[5.965, 6.235, 3.615], [0.347, 1.569, 3.837], [6.82, 0.929, 0.778]], "Ta": [[8.839, 4.222, 6.773], [2.631, 4.332, 7.224], [2.293, 4.604, 1.01], [2.993, 2.457, 4.022], [0.91, 7.1, 2.213], [2.523, 8.436, 9.823], [8.638, 5.687, 9.749]]}}, "structure_relaxed_by_dft": {"cubic_cell_side_angstrom": 9.962, "positions_angstrom": {"Al": [[4.167, 1.374, 6.777], [5.599, 8.572, 5.714], [5.946, 5.872, 7.722], [2.993, 9.43, 3.998], [0.754, 7.004, 7.145], [7.013, 1.328, 6.123], [9.319, 2.819, 1.04], [9.543, 9.838, 6.438], [5.576, 8.829, 8.477], [5.66, 0.732, 3.396], [4.94, 6.443, 0.626]], "Mg": [[8.65, 7.067, 4.945], [8.573, 0.115, 8.868], [3.037, 6.624, 4.787], [8.733, 4.349, 3.415], [1.453, 1.828, 8.673], [3.704, 1.319, 1.206], [5.41, 4.104, 5.583], [5.543, 3.682, 2.143], [7.541, 8.075, 2.012]], "O": [[5.615, 2.306, 6.493], [2.498, 4.819, 9.068], [4.635, 5.66, 4.285], [6.282, 0.144, 4.93], [1.154, 2.839, 4.475], [8.312, 1.49, 0.371], [6.637, 9.781, 9.544], [6.9, 0.092, 2.207], [6.809, 4.85, 3.373], [4.276, 4.839, 1.125], [1.788, 7.908, 8.243], [8.51, 4.368, 1.324], [4.811, 9.789, 7.261], [0.974, 8.598, 0.999], [5.633, 1.983, 0.966], [6.288, 5.881, 9.454], [8.375, 4.017, 8.695], [9.33, 2.329, 2.779], [7.854, 0.085, 7.037], [1.716, 0.774, 3.29], [5.828, 6.978, 2.123], [1.942, 5.973, 6.324], [5.144, 2.441, 3.665], [4.43, 5.107, 7.244], [0.528, 5.845, 0.572], [0.288, 0.471, 7.941], [6.699, 7.399, 4.537], [9.581, 0.577, 4.847], [4.508, 7.978, 9.613], [1.614, 5.319, 2.713], [8.212, 2.636, 5.939], [3.07, 2.404, 7.699], [2.851, 6.862, 1.042], [4.121, 0.139, 2.76], [2.978, 2.97, 2.111], [1.004, 3.026, 0.413], [9.828, 8.119, 6.129], [3.302, 0.931, 5.227], [3.349, 3.682, 5.365], [9.206, 5.203, 5.173], [9.429, 6.119, 7.96], [0.755, 3.674, 7.251], [9.171, 7.244, 2.988], [1.959, 7.956, 3.599], [6.994, 5.023, 6.618], [8.281, 7.443, 0.311], [6.027, 7.619, 7.24], [2.802, 0.346, 9.775], [4.027, 8.332, 4.982]], "Si": [[5.962, 6.235, 3.606], [0.357, 1.556, 3.84], [6.821, 0.916, 0.78]], "Ta": [[8.821, 4.184, 6.791], [2.628, 4.327, 7.238], [2.29, 4.598, 1.009], [2.996, 2.442, 4.024], [0.935, 7.128, 2.224], [2.517, 8.444, 9.802], [8.687, 5.691, 9.758]]}}, "run_times": ["a learned potential's quench at 7 K/ps in LAMMPS, 4 melts to a run, 4 runs (398 to 399 atoms): 2,911 to 4,541 s each on 4 vCPUs (AMD EPYC, Intel Xeon).", "a learned potential's quench of 6 small cells in LAMMPS (81 atoms): 286 s on 4 vCPUs (AMD EPYC).", "r²SCAN relaxation, 6 runs (79 to 82 atoms): 32 to 141 s each on 16 vCPUs (AMD EPYC, Intel Xeon).", "r²SCAN single point, 6 runs (79 to 82 atoms): 5 to 8 s each on 16 vCPUs (AMD EPYC, Intel Xeon).", "HSE06 single point, 6 runs (79 to 82 atoms): 13 to 29 s each on 16 vCPUs (AMD EPYC, Intel Xeon)."]}